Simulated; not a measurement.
{"film": "amorphous In₂O₃", "defect": "an added H₂ molecule", "series": "H₂ molecules in amorphous In₂O₃, from site to site", "method": "Plane-wave PAW DFT in our DFT code, at the one k-point (¼, ¼, ¼) and at the film's own fixed lattice. r²SCAN found the structures, with the middle of a smooth cutoff at 330 eV in the searches and then at 540 eV. HSE06, DD-PBE0 and HISS are single points at those structures, at 510 eV. DD-PBE0 has 1/ε∞ = 0.243 of exact exchange, by the film's calculated ε∞, and HISS is a double range-separated hybrid. An even number of electrons was relaxed without spin, and then tested for a lower magnetic state in r²SCAN, but in the hybrids only at saddles with a narrow gap. \"HSE06, relaxed\" is no single point, but has each structure converged again in HSE06. At each charge DFT relaxed starting structures about the site, and for a full shell that stayed there a learned potential proposed more. The lowest form at the site was taken, which needn't be the lowest in the cell. Where hops were searched, it then settled, step by step, into any lower minimum that it reaches with its electrons kept, either over less than 0.2 eV or, if that minimum is no hop away, by a way no higher than its lowest hop. Values are for the settled form unless they say otherwise. Only intact H₂ was searched, and a split pair may lie lower. Its turning is treated as a harmonic vibration, which is crude in a wide void. A hop moves an O or H by over 1.5 Å to another site, or changes what an H is bonded to. It keeps any trapped electrons at every minimum and saddle on its way, and in r²SCAN has a barrier back of at least 0.15 eV. Its barrier is r²SCAN's highest saddle over the start, with no zero-point energy or correction for images. Where it has several, those within 0.1 eV of that one were tested too, and some lower ones, as where its prefactor is large. Its rate adds the waiting time over any of them that lengthens the wait by a quarter or more in some method. An untested one may still be the slowest. A rate is along that one way, and counts no time in any minimum but the start. A hop's end may fall further. A single hop may be undone, so these aren't the activation energies of diffusion. Climbing-image nudged elastic bands (NEBs) ran towards the likeliest neighbouring minima. A saddle was sought at each hump, and any that converged was relaxed down both sides, until saddles, or NEBs with no hump, joined the two ends, or a few rounds had run. The lowest hops found are given, with each sort of end in turn. Rates are from harmonic transition-state theory with quantum modes and no thermal expansion, times Skodje and Truhlar's tunnelling factor for a parabolic barrier. A prefactor is one saddle's rate divided by exp(−barrier/kT), so it includes the zero-point energy, which the barrier leaves out. Every method's rate has r²SCAN's prefactor, in which any other mode within 15 cm⁻¹ of zero counts as 15. The modes are the whole cell's, at the lower cutoff. Structures and charges are r²SCAN's. In, Ga and Zn count as bonded to O within 2.65, 2.35 and 2.5 Å, and to H within 2.45, 2.2 and 2.25. A bond to O is broken or made if it passes that by 0.15 Å on both sides. Coordinates are in Å from the O, the vacant site, the H or the middle of two H.", "film's_making": "The film is modelled by 7 cubic, periodic and stoichiometric cells of 180 atoms, with no surface and no hydrogen of their own. A learned potential cooled each from a melt, at 30 K/ps from 1,900 to 700 K, at no pressure. Most compositions were cooled more slowly, but those like this one then tend to crystallise. 5 more of this film's cells were dropped for beginning to crystallise. r²SCAN relaxed the cells to zero pressure, though a cube keeps a shear stress of about 1 GPa, and aged them: it put a vacancy (neutral, and +2) or a proton at each O, or a hydride beside each metal atom, relaxed, undid that and relaxed again, and kept any form that was over 0.04 eV lower with no O–O or metal–metal bond. A wider search can still find lower ones. A sputtered or ALD film isn't made so, and its structure may differ.", "known_errors": "At 34 sites r²SCAN's search was repeated with twice the effort and another seed. Of their 50 lowest barriers, 37 stayed within 0.05 eV. The rest moved by a median of 24%, and three several-fold, mostly as the defect began in another form. At the full cutoff and with opposite finite differences, 12 hops' r²SCAN prefactors moved by 0.08 of a decade (root mean square; 20%), but the harmonic approximation itself wasn't tested. Converged again in cells eight times as large, in r²SCAN at the lower cutoff, 61 barriers moved by 0.10 eV (root mean square; 12% of their mean), and most where the defect rearranges the film widely. Nine more had saddles whose filled level lay over r²SCAN's conduction edge or within 0.3 eV of it, and at least four of those ionised. Even with their electrons kept at the defect, the nine fell by 25% on average (17% in HSE06 at those structures), and two by over 75%. At the same structures, 31 r²SCAN barriers differed in VASP by 0.05 eV (root mean square; 6%). Against the RPA at the same structures, 36 barriers of defects with H were on average 12% lower in r²SCAN, and 7 to 8% in HSE06 and DD-PBE0, while HISS's scattered by 12%. For 24 of bare vacancies, the root mean square difference was 5% in HSE06 and DD-PBE0, 10% in r²SCAN and 14% in HISS.", "lab_check": "We found no measured barrier or rate that is known to be this defect's, so these values are unchecked. Models of films' anneals and transistors' drift that were built on like calculations have missed their tests against measurements.", "cell": {"atoms": "In72 O108", "side_Å": 13.55, "film's_density_g/cm³": 6.77}, "site": "cell 2, site 115, an O that was chosen beside its cell's widest void", "charges": [{"charge": "0", "start": {"hydrogen_is": "H₂", "hydrogen": [{"nearest_O_Å": 2.406, "other_H_Å": 0.754, "Bader_charge_e": -0.02}, {"nearest_O_Å": 2.052, "other_H_Å": 0.754, "Bader_charge_e": 0.0}]}, "search": "33 relaxations at neighbouring places, 34 NEBs and 34 saddles", "hops": [{"hop": "from H₂ to one H on metal and a hydroxyl", "saddles_on_the_way": 1, "H_moves_Å": [1.57, 0.79], "film's_change": {"furthest_move": "O by 0.45 Å", "bonds_broken": "1 In–O"}, "saddle": {"its_unstable_mode_moves_most": "H", "hydrogen": [{"nearest_O_Å": 2.234, "its_metals": "In at 2.07 Å (5 O)", "other_H_Å": 0.948, "Bader_charge_e": -0.38}, {"nearest_O_Å": 1.287, "next_O_Å": 2.56, "between_those_O_Å": 2.93, "nearest_O's_metals": "In at 2.08 Å (5 O), In at 2.19 Å (5 O), In at 2.23 Å (6 O)", "other_H_Å": 0.948, "Bader_charge_e": 0.38}], "imaginary_wavenumber_cm⁻¹": 804}, "end": {"hydrogen_is": "one H on metal and a hydroxyl", "hydrogen": [{"nearest_O_Å": 2.434, "its_metals": "In at 1.83 Å (5 O), In at 2.00 Å (5 O)", "other_H_Å": 1.911, "Bader_charge_e": -0.44}, {"nearest_O_Å": 0.972, "next_O_Å": 2.57, "between_those_O_Å": 2.89, "nearest_O's_metals": "In at 2.13 Å (5 O), In at 2.30 Å (5 O), In at 2.32 Å (6 O)", "other_H_Å": 1.911, "Bader_charge_e": 0.58}]}, "end_over_the_start_eV": {"r²SCAN": -0.08, "HSE06": -0.08, "DD-PBE0": -0.08, "HISS": 0.02, "HSE06, relaxed": -0.07}, "barrier_eV": {"r²SCAN": 0.32, "HSE06": 0.37, "DD-PBE0": 0.37, "HISS": 0.51, "HSE06, relaxed": 0.37}, "barrier's_range_across_methods": {"eV": 0.19, "percent_of_their_mean": 50}, "zero-point_change_eV": -0.06, "rates": {"100 °C": {"prefactor_THz": 16.0, "log10_of_the_rate_per_second": {"r²SCAN": 8.9, "HSE06": 8.3, "DD-PBE0": 8.2, "HISS": 6.3, "HSE06, relaxed": 8.2}, "range_in_decades": 2.6, "H's_rate_over_D's": 3.0}, "250 °C": {"prefactor_THz": 6.7, "log10_of_the_rate_per_second": {"r²SCAN": 9.8, "HSE06": 9.3, "DD-PBE0": 9.3, "HISS": 7.9, "HSE06, relaxed": 9.2}, "range_in_decades": 1.9, "H's_rate_over_D's": 2.4}, "400 °C": {"prefactor_THz": 4.1, "log10_of_the_rate_per_second": {"r²SCAN": 10.2, "HSE06": 9.9, "DD-PBE0": 9.9, "HISS": 8.8, "HSE06, relaxed": 9.8}, "range_in_decades": 1.4, "H's_rate_over_D's": 2.2}}}, {"hop": "from H₂ to one H on metal and a hydroxyl", "saddles_on_the_way": 1, "H_moves_Å": [1.05, 2.22], "film's_change": {"furthest_move": "O by 1.15 Å", "move_over_0.5_Å": "4 O", "bonds_broken": "4 In–O", "bonds_made": "2 In–O"}, "saddle": {"its_unstable_mode_moves_most": "H", "hydrogen": [{"nearest_O_Å": 1.296, "next_O_Å": 2.56, "between_those_O_Å": 3.09, "nearest_O's_metals": "In at 2.17 Å (6 O), In at 2.25 Å (5 O), In at 2.42 Å (6 O), In at 2.46 Å (6 O)", "other_H_Å": 0.936, "Bader_charge_e": 0.36}, {"nearest_O_Å": 2.221, "its_metals": "In at 1.97 Å (5 O)", "other_H_Å": 0.936, "Bader_charge_e": -0.36}], "atoms_within_3.5_Å_of_the_moving_H_xyz": "H 0.00 0.00 0.00; H 0.29 0.87 -0.19; O -0.14 -1.25 0.30; In 0.73 0.73 -2.11; In 1.84 -0.96 1.11; O -1.49 0.20 -2.07; In -2.39 -1.11 -0.68; O -2.81 0.84 0.19; O 2.06 0.99 1.99; In -1.07 -1.82 2.28; O 1.37 -1.22 -2.52; O -1.55 0.17 2.71; In 0.59 -2.85 -1.36; In -2.12 2.16 -1.31; O 2.35 2.04 -1.45; O 0.56 3.41 0.44", "imaginary_wavenumber_cm⁻¹": 847}, "end": {"hydrogen_is": "one H on metal and a hydroxyl", "hydrogen": [{"nearest_O_Å": 0.978, "next_O_Å": 2.3, "between_those_O_Å": 2.95, "nearest_O's_metals": "In at 2.20 Å (5 O), In at 2.26 Å (5 O), In at 2.45 Å (6 O)", "other_H_Å": 2.586, "Bader_charge_e": 0.59}, {"nearest_O_Å": 2.565, "its_metals": "In at 1.75 Å (4 O), In at 2.05 Å (5 O)", "other_H_Å": 2.586, "Bader_charge_e": -0.39}]}, "end_over_the_start_eV": {"r²SCAN": -0.36, "HSE06": -0.49, "DD-PBE0": -0.49, "HISS": -0.52, "HSE06, relaxed": -0.49}, "barrier_eV": {"r²SCAN": 0.52, "HSE06": 0.51, "DD-PBE0": 0.51, "HISS": 0.58, "HSE06, relaxed": 0.51}, "barrier's_range_across_methods": {"eV": 0.08, "percent_of_their_mean": 15}, "zero-point_change_eV": -0.03, "rates": {"100 °C": {"prefactor_THz": 13.0, "log10_of_the_rate_per_second": {"r²SCAN": 6.1, "HSE06": 6.3, "DD-PBE0": 6.2, "HISS": 5.2, "HSE06, relaxed": 6.3}, "range_in_decades": 1.1, "H's_rate_over_D's": 2.7}, "250 °C": {"prefactor_THz": 6.8, "log10_of_the_rate_per_second": {"r²SCAN": 7.9, "HSE06": 8.0, "DD-PBE0": 7.9, "HISS": 7.2, "HSE06, relaxed": 8.0}, "range_in_decades": 0.8, "H's_rate_over_D's": 2.3}, "400 °C": {"prefactor_THz": 4.7, "log10_of_the_rate_per_second": {"r²SCAN": 8.8, "HSE06": 8.9, "DD-PBE0": 8.8, "HISS": 8.3, "HSE06, relaxed": 8.9}, "range_in_decades": 0.6, "H's_rate_over_D's": 2.1}}}, {"hop": "H₂ moves to another place", "saddles_on_the_way": 1, "H_moves_Å": [4.15, 3.46], "film's_change": {"furthest_move": "O by 1.59 Å", "move_over_0.5_Å": "8 O and 1 In", "bonds_broken": "5 In–O", "bonds_made": "5 In–O"}, "saddle": {"its_unstable_mode_moves_most": "H", "hydrogen": [{"nearest_O_Å": 2.386, "its_metals": "In at 2.19 Å (5 O)", "other_H_Å": 0.761, "Bader_charge_e": -0.12}, {"nearest_O_Å": 1.88, "its_metals": "In at 2.38 Å (5 O)", "other_H_Å": 0.761, "Bader_charge_e": 0.11}], "atoms_within_3.5_Å_of_the_moving_H_xyz": "H 0.00 0.00 0.00; H 0.22 0.01 0.73; In -2.08 -0.52 0.43; O 2.14 -0.08 -1.05; O -0.74 -2.24 -0.49; In 1.43 -2.01 -0.55; O 1.34 0.81 2.01; O -1.70 1.58 1.07; In 2.31 1.47 0.33; O -2.70 0.05 -1.39; In 1.25 0.17 -2.90; O 1.07 2.98 -0.31; O 2.50 -1.70 1.22; In -0.13 2.18 2.42; O 0.71 -1.85 -2.71; O -2.12 -1.92 1.87", "imaginary_wavenumber_cm⁻¹": 131}, "end": {"hydrogen_is": "H₂", "hydrogen": [{"nearest_O_Å": 2.088, "other_H_Å": 0.752, "Bader_charge_e": 0.04}, {"nearest_O_Å": 2.504, "other_H_Å": 0.752, "Bader_charge_e": -0.05}]}, "end_over_the_start_eV": {"r²SCAN": 0.87, "HSE06": 0.85, "DD-PBE0": 0.85, "HISS": 0.93, "HSE06, relaxed": 0.84}, "barrier's_range_across_methods": {"eV": 0.12, "percent_of_their_mean": 9}, "zero-point_change_eV": 0.03, "rates": {"100 °C": {"prefactor_THz": 5.8, "log10_of_the_rate_per_second": {"r²SCAN": -3.6, "HSE06": -3.5, "DD-PBE0": -3.5, "HISS": -5.1, "HSE06, relaxed": -3.5}, "range_in_decades": 1.6, "H's_rate_over_D's": 1.1}, "250 °C": {"prefactor_THz": 7.0, "log10_of_the_rate_per_second": {"DD-PBE0": 1.3, "HISS": 0.1}, "range_in_decades": 1.1}, "400 °C": {"prefactor_THz": 7.5, "log10_of_the_rate_per_second": {"r²SCAN": 3.8, "HSE06": 3.8, "DD-PBE0": 3.9, "HISS": 3.0, "HSE06, relaxed": 3.8}, "range_in_decades": 0.9, "H's_rate_over_D's": 1.3}}}]}], "note_on_the_runs": "A run of rough relaxations has up to four, with the time of all and the steps of the longest.", "run_times": ["rough r²SCAN relaxations of a search, in our DFT code, 9 runs (182 atoms): 76 to 1,404 s each on 8 vCPUs (AMD EPYC).", "rough r²SCAN bands, with their saddles and descents, in our DFT code, 34 runs (182 atoms): 197 to 2,255 s each on 8 vCPUs (AMD EPYC, Intel Xeon).", "r²SCAN saddle search and single point, in our DFT code, 3 runs (182 atoms): 333 to 480 s each on 8 vCPUs (AMD EPYC).", "single points in HSE06, DD-PBE0, HISS, with the search for lower states, in our DFT code, 6 runs (182 atoms): 38 to 53 s each on one H200.", "HSE06 saddle search and single point, in our DFT code, 3 runs (182 atoms): 34 to 40 s each on one H200.", "r²SCAN relaxation and single point, in our DFT code, 3 runs (182 atoms): 313 to 434 s each on 8 vCPUs (AMD EPYC).", "HSE06 relaxation and single point, in our DFT code, 3 runs (182 atoms): 23 to 29 s each on one H200.", "the whole cell's rough r²SCAN force constants, by finite differences, in our DFT code, 4 runs (182 atoms): 233 to 269 s each on one H200."]}